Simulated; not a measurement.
{"material": "P6₃/mcm Nb₅N₆(0001) on P6₃/mmc BaAgP(0001)", "family": "metals on semiconductors and insulators", "design": {"substrate": "BaAgP", "film": "Nb5N6", "fit": 1}, "method": "One abrupt interface between two stoichiometric slabs in vacuum, at 0 K, with the film strained to the substrate. Indices are on the axes of each space group's standard setting. Each crystal was relaxed beforehand in r²SCAN+rVV10 in VASP. The learned potential PET-MAD ranked its faces and endings, and with D3 chose the arrangement, and but for magnetic metals and some other magnets set the film's thinning and inner displacements and each slab's far face, which DFT holds as they are. r²SCAN+rVV10 in our DFT code (PAW, 480 eV, dipole correction) relaxed up to 6 Å on each side of the interface, and the same atoms of each slab alone, for up to three pairs of endings. The values are those of the pair with the highest work of separation less the cost of its two cuts, which is the potential's less what the bare slabs gain in DFT. Band edges are those of the unstrained bulk crystals in HSE06, plus any spin–orbit shift from r²SCAN in VASP, lined up by the atoms' potentials in each slab's middle, and followed to the interface along any field there.", "check_against_measurements": {"summary": "The barriers were compared with published measurements on 249 pairs, whatever face was measured and with a pair's two barriers related by its measured gap, and were 0.45 eV off for electrons and 0.53 for holes (root mean square), with the largest misses on wide gaps. Their differences between two substrates under one metal beat predicting none, though for electrons only narrowly without the gaps of over 5 eV, but those between two metals on one substrate didn't: they were 0.44 eV off against 0.38, though 70% of those measured at 0.2 eV or more had the right sign. The works were compared with those of 62 pairs, mostly from liquid drops on ceramics or glass and then raised by 28% (the median by which the solid metals' calculated surface energies exceed their liquids' measured surface tensions), and were 0.76 J/m² too high on average, most of all on nitrides, SiC and diamond, and their differences were worse than predicting none (1.04 against 0.54 J/m²). The dipole is unchecked. Where two metals' barriers were calculated to differ by 0.65 eV or more, the measured difference was typically a third of that, so a ranking of metals is the calculation's, and may not hold in real contacts. The 25 electron barriers that were calculated at 0.6 eV or less, with 1.5 eV or more for holes, were 0.5 eV too low on average. About a fifth of the library was added after this comparison: most of its magnets, ordered alloys and semimetals, every crystal of over 24 atoms, and those with Pr, Nd or a noble gas. Eleven electron barriers with those metals, seven of them Cr's, were then 0.77 eV off, or 0.43 without Cr on BN, which was 2.2 eV too low. Three more were stopped unfinished.", "properties": {"electron barrier": {"bar": "missed, with an error in a change of substrate of 0.63 eV, against a bar of 0.40 and 1.31 for predicting no change", "least_change_taken_as_resolved": "0.65 eV"}, "hole barrier": {"bar": "missed, with an error in a change of substrate of 0.80 eV, against a bar of 0.40 and 1.71 for predicting no change", "least_change_taken_as_resolved": "0.8 eV"}}, "failed": {"a barrier's change between two metals on one substrate": "an error of 0.44 eV, against a bar of 0.40 and 0.38 for predicting no change", "work of separation": "an error in a change of 1.04 J/m², against a bar of 0.45 and 0.54 for predicting no change"}}, "known_limit": "Against measurements of liquid metals on crystals with a gap, this method's works of separation did worse than predicting no change. They are those of ideal, clean faces, and can be many times the measured ones, above all on diamond, SiC and nitrides.", "warnings": ["Nothing tests how far the two crystals would react in time, or whether this interface could be grown. Other faces, endings or oxygen contents can give very different values."], "caution": "Some of these results are doubtful; see the notes after them.", "substrate": {"formula": "BaAgP", "space_group": "P6_3/mmc", "lattice_lengths_A": [4.484, 4.484, 8.865], "face": "(0001)", "cells_in_the_ending": 2, "outer_planes_before_relaxing": "Ba, Ag₂P₂ at 2.2 Å", "on_the_relaxed_bare_face": "each element's outermost atom lies at a depth of 0.0 Å for Ba, 1.6 Å for Ag and 1.7 Å for P", "hse06_gap_eV": 0.73, "r2scan_rvv10_gap_without_spin_orbit_coupling_eV": 0.39, "spin_orbit_coupling_included": true, "bare_ionisation_energy_eV": 1.64, "bare_electron_affinity_eV": 0.91}, "film": {"formula": "Nb5N6", "space_group": "P6_3/mcm", "lattice_lengths_A": [5.2, 5.2, 10.387], "face": "(0001)", "cells_in_the_ending": 1, "outer_planes_before_relaxing": "Nb, N₃ at 1.3 Å, Nb₃ at 2.6 Å (the cut goes through a plane of Nb₂, and leaves it partly filled, with Nb)", "on_the_relaxed_bare_face": "each element's outermost atom lies at a depth of 0.0 Å for Nb and 0.9 Å for N", "note": "The lattice lengths are the unstrained crystal's, and the bare levels the strained film's.", "bare_work_function_eV": 3.53}, "fit": "3 cells of Nb₅N₆(0001) on 4 of BaAgP(0001), with [10-10] along [1-210], in 69.6 Å² and 159 atoms; the film is strained by −0.4% and −0.4% in the plane and +0.5% along its normal", "values": {"electron_barrier_eV": 0.4, "hole_barrier_eV": 0.33, "work_of_separation_J_per_m2": 1.63, "shortest_distance_across_A": 2.51, "interface_dipole_eV": 2.22}, "standard_errors": {}, "definitions": {"electron_barrier_eV": "The substrate's conduction edge less the Fermi level.", "hole_barrier_eV": "The Fermi level less the substrate's valence edge.", "work_of_separation_J_per_m2": "The energy to part the interface into two relaxed slabs, with the film still strained.", "shortest_distance_across_A": "The shortest distance between an atom of the substrate and one of the film.", "interface_dipole_eV": "How far joining raises the film's levels against the substrate's, from where a common vacuum level puts them."}, "search": ["the learned potential PET-MAD, with D3's dispersion, relaxed 32 placings, and has a work of separation of 1.88 J/m² for this one", "BaAgP(0001) is made neutral by a partly filled outer plane, and ends, before relaxing and in 2 cells of its face, in Ba, Ag₂P₂ at 2.2 Å", "Nb₅N₆ ends, before relaxing and in one cell of its face, in Nb, N₃ at 1.3 Å, Nb₃ at 2.6 Å (the cut goes through a plane of Nb₂, and leaves it partly filled, with Nb)"], "other_endings": [], "bonding": "shortest distance across 2.51 Å (Nb–P, the film's atom first); contacts within 1.17 times their covalent radii and 0.7 Å of both atoms' shortest: Nb–P 2.9 per nm² at 2.51–2.65 Å, N–Ba 8.6 per nm² at 2.67–3.03 Å, Nb–Ag 1.4 per nm² at 2.70 Å, Nb–Ba 2.9 per nm² at 3.07–3.08 Å", "structure": {"cell_A": [[4.484, 7.766, 0.0], [-8.967, 0.0, 0.0], [0.0, 0.0, 51.2]], "symbols": "Ba Ag P Ag P Ba Ba Ag P Ag P Ba Ba Ag P Ag P Ba Ba Ag P Ag P Ba Ba Ag P Ag P Ba Ba Ag P Ag P Ba Ba Ag P Ag P Ba Ba Ag P Ag P Ba Ba Ag P Ag P Ba Ba Ag P Ag P Ba Nb N N N Nb Nb Nb N N N Nb Nb N N N Nb Nb Nb N N N Nb Nb N N N Nb Nb Nb N N N Nb Nb N N N Nb Nb Nb N N N Nb Nb N N N Nb Nb Nb N N N Nb Nb N N N Nb Nb Nb N N N Nb Nb N N N Nb Nb Nb N N N Nb Nb N N N Nb Nb Nb N N N Nb Nb N N N Nb Nb Nb N N N Nb", "substrate_atoms": 60, "positions_from_the_learned_potential_A": [[-4.49, 0.08, 6.83], [-2.24, 1.42, 8.73], [-2.24, 6.47, 8.52], [-4.49, 5.01, 8.47], [-4.48, 2.54, 8.87], [-0.0, 7.72, 10.89], [-2.24, 3.93, 10.87], [-2.24, 6.47, 13.1], [-2.24, 1.29, 13.1], [-4.48, 2.59, 13.1], [-4.48, 5.18, 13.1], [-4.48, -0.0, 15.31], [-2.24, 3.88, 15.31], [-2.24, 1.29, 17.53], [-2.24, 6.47, 17.53], [-4.48, 5.18, 17.53], [-4.48, 2.59, 17.53], [-4.48, -0.0, 19.75], [-2.24, 3.88, 19.75], [-2.24, 6.47, 21.96], [-2.24, 1.29, 21.96], [-4.48, 2.59, 21.96], [-4.48, 5.18, 21.96], [-4.49, 0.06, 23.99], [-2.26, 3.86, 24.19], [-2.55, 1.0, 26.93], [-2.3, 6.44, 25.99], [-4.48, 5.34, 26.67], [-4.49, 2.73, 26.93], [-1.71, 4.05, 28.12], [-0.0, 0.08, 6.83], [-6.72, 1.42, 8.73], [2.24, 6.47, 8.52], [-0.0, 5.01, 8.47], [-0.0, 2.54, 8.87], [-4.49, 7.72, 10.89], [2.24, 3.93, 10.87], [2.24, 6.47, 13.1], [-6.73, 1.29, 13.1], [0.0, 2.59, 13.1], [0.0, 5.18, 13.1], [0.0, 0.0, 15.31], [2.24, 3.88, 15.31], [-6.73, 1.29, 17.53], [2.24, 6.47, 17.53], [0.0, 5.18, 17.53], [0.0, 2.59, 17.53], [0.0, 0.0, 19.75], [2.24, 3.88, 19.75], [2.24, 6.47, 21.96], [-6.73, 1.29, 21.96], [0.0, 2.59, 21.96], [0.0, 5.18, 21.96], [-0.0, 0.03, 24.2], [-6.72, 3.86, 24.18], [-6.43, 1.0, 26.92], [2.3, 6.44, 25.99], [0.0, 6.37, 26.71], [-0.01, 1.79, 26.87], [1.7, 4.05, 28.11], [-4.48, 3.87, 44.37], [-4.47, 2.2, 43.47], [-3.05, 4.71, 43.47], [-5.93, 4.69, 43.47], [-7.42, 0.4, 42.11], [-6.01, 2.97, 42.11], [-4.5, 5.64, 42.11], [-5.97, 4.7, 40.8], [-4.47, 2.16, 40.79], [-3.02, 4.74, 40.8], [-2.99, 6.45, 39.52], [-4.49, 3.87, 39.52], [-5.98, 3.05, 38.23], [-7.52, 0.4, 38.23], [-4.45, 5.57, 38.23], [-4.52, 2.12, 36.9], [-5.99, 4.77, 36.9], [-2.96, 4.71, 36.9], [-7.52, 0.4, 35.57], [-4.45, 5.57, 35.57], [-5.98, 3.05, 35.57], [-4.5, 3.87, 34.29], [-2.99, 6.45, 34.28], [-4.47, 2.17, 33.06], [-3.02, 4.75, 33.01], [-5.99, 4.71, 33.0], [-7.45, 0.41, 31.69], [-6.03, 2.96, 31.72], [-4.51, 5.62, 31.67], [-5.92, 4.66, 30.34], [-4.48, 2.12, 30.45], [-3.07, 4.67, 30.34], [-4.49, 3.69, 29.42], [0.0, 6.45, 44.37], [0.01, 4.79, 43.47], [1.44, 7.3, 43.47], [-1.45, 7.28, 43.47], [-2.94, 2.99, 42.11], [-1.53, 5.56, 42.11], [-4.5, 0.46, 42.11], [-1.49, 7.29, 40.8], [0.02, 4.75, 40.79], [1.46, 7.33, 40.8], [-2.99, 1.28, 39.52], [-0.0, 6.46, 39.52], [-1.5, 5.64, 38.23], [-3.04, 2.98, 38.23], [-4.45, 0.39, 38.23], [-0.04, 4.71, 36.9], [-1.5, 7.36, 36.9], [1.52, 7.3, 36.9], [-3.03, 2.99, 35.57], [-4.45, 0.39, 35.57], [-1.5, 5.64, 35.57], [-0.0, 6.44, 34.28], [-2.99, 1.27, 34.29], [0.02, 4.75, 32.96], [1.47, 7.32, 33.03], [-1.5, 7.28, 33.02], [-2.94, 2.99, 31.73], [-1.53, 5.57, 31.65], [-4.51, 0.47, 31.78], [-1.5, 7.35, 30.37], [0.0, 4.93, 30.2], [1.47, 7.37, 30.38], [-0.01, 6.74, 29.4], [0.0, 1.28, 44.37], [-4.47, 7.38, 43.47], [-7.53, 2.12, 43.47], [-1.45, 2.11, 43.47], [1.54, 5.58, 42.11], [-1.53, 0.38, 42.11], [-0.02, 3.05, 42.11], [-1.49, 2.11, 40.8], [-4.47, 7.34, 40.79], [-7.51, 2.15, 40.8], [1.49, 3.87, 39.52], [-0.0, 1.28, 39.52], [-1.5, 0.46, 38.23], [1.45, 5.57, 38.23], [0.03, 2.98, 38.23], [-4.52, 7.3, 36.9], [-1.5, 2.18, 36.9], [-7.44, 2.12, 36.9], [1.45, 5.57, 35.57], [0.03, 2.98, 35.57], [-1.5, 0.46, 35.57], [-0.01, 1.28, 34.28], [1.48, 3.87, 34.27], [-4.46, 7.33, 33.01], [-7.53, 2.16, 32.99], [-1.47, 2.12, 33.0], [1.53, 5.59, 31.65], [-1.51, 0.38, 31.69], [-0.02, 3.05, 31.64], [-1.44, 2.09, 30.29], [-4.48, 7.32, 30.35], [-7.56, 2.11, 30.28], [-0.01, 1.19, 29.32]], "relaxed_positions_A": [[-4.49, 0.08, 6.83], [-2.24, 1.42, 8.73], [-2.24, 6.47, 8.52], [-4.49, 5.01, 8.47], [-4.48, 2.54, 8.87], [-0.0, 7.72, 10.89], [-2.24, 3.93, 10.87], [-2.24, 6.47, 13.1], [-2.24, 1.29, 13.1], [-4.48, 2.59, 13.1], [-4.48, 5.18, 13.1], [-4.48, 0.0, 15.31], [-2.24, 3.88, 15.31], [-2.24, 1.29, 17.53], [-2.24, 6.47, 17.53], [-4.48, 5.18, 17.53], [-4.48, 2.59, 17.53], [-4.48, 0.0, 19.75], [-2.24, 3.88, 19.75], [-2.24, 6.47, 21.96], [-2.24, 1.29, 21.96], [-4.48, 2.59, 21.96], [-4.48, 5.18, 21.96], [-4.49, 0.03, 24.01], [-2.26, 3.86, 24.16], [-2.55, 0.96, 26.86], [-2.28, 6.42, 25.87], [-4.49, 5.37, 26.56], [-4.49, 2.72, 26.98], [-1.75, 4.11, 28.15], [-0.0, 0.08, 6.83], [-6.72, 1.42, 8.73], [2.24, 6.47, 8.52], [-0.0, 5.01, 8.47], [-0.0, 2.54, 8.87], [-4.49, 7.72, 10.89], [2.24, 3.93, 10.87], [2.24, 6.47, 13.1], [-6.73, 1.29, 13.1], [0.0, 2.59, 13.1], [0.0, 5.18, 13.1], [0.0, 0.0, 15.31], [2.24, 3.88, 15.31], [-6.73, 1.29, 17.53], [2.24, 6.47, 17.53], [0.0, 5.18, 17.53], [0.0, 2.59, 17.53], [0.0, 0.0, 19.75], [2.24, 3.88, 19.75], [2.24, 6.47, 21.96], [-6.73, 1.29, 21.96], [0.0, 2.59, 21.96], [0.0, 5.18, 21.96], [-0.01, 0.08, 24.21], [-6.72, 3.85, 24.17], [-6.43, 0.96, 26.87], [2.27, 6.42, 25.87], [-0.01, 6.41, 26.8], [-0.0, 1.82, 26.95], [1.74, 4.11, 28.15], [-4.48, 3.86, 44.42], [-4.47, 2.19, 43.52], [-3.05, 4.7, 43.52], [-5.93, 4.68, 43.53], [-7.42, 0.4, 42.16], [-6.01, 2.96, 42.17], [-4.5, 5.63, 42.16], [-5.97, 4.69, 40.85], [-4.47, 2.15, 40.85], [-3.02, 4.73, 40.85], [-2.99, 6.44, 39.57], [-4.49, 3.86, 39.57], [-5.98, 3.04, 38.28], [-7.52, 0.39, 38.29], [-4.45, 5.56, 38.29], [-4.52, 2.11, 36.95], [-5.99, 4.76, 36.95], [-2.96, 4.7, 36.95], [-7.52, 0.39, 35.62], [-4.45, 5.56, 35.62], [-5.98, 3.04, 35.62], [-4.5, 3.87, 34.33], [-3.0, 6.45, 34.36], [-4.48, 2.17, 33.13], [-3.02, 4.73, 33.08], [-5.98, 4.69, 33.08], [-7.44, 0.41, 31.76], [-6.03, 2.95, 31.78], [-4.5, 5.61, 31.73], [-5.92, 4.65, 30.41], [-4.47, 2.11, 30.52], [-3.06, 4.67, 30.41], [-4.49, 3.67, 29.46], [0.0, 6.45, 44.42], [0.01, 4.78, 43.52], [1.44, 7.29, 43.52], [-1.45, 7.27, 43.53], [-2.94, 2.98, 42.16], [-1.53, 5.55, 42.17], [-4.5, 0.46, 42.16], [-1.49, 7.28, 40.85], [0.02, 4.74, 40.85], [1.46, 7.32, 40.85], [-2.99, 1.27, 39.57], [-0.0, 6.45, 39.57], [-1.5, 5.63, 38.28], [-3.04, 2.98, 38.29], [-4.45, 0.38, 38.29], [-0.04, 4.7, 36.95], [-1.5, 7.35, 36.95], [1.52, 7.29, 36.95], [-3.03, 2.98, 35.62], [-4.45, 0.38, 35.62], [-1.5, 5.63, 35.62], [-0.02, 6.43, 34.33], [-2.98, 1.27, 34.38], [0.02, 4.75, 33.05], [1.47, 7.31, 33.12], [-1.51, 7.28, 33.1], [-2.93, 2.98, 31.78], [-1.53, 5.56, 31.74], [-4.51, 0.46, 31.84], [-1.49, 7.34, 30.46], [0.01, 4.87, 30.32], [1.48, 7.36, 30.47], [-0.0, 6.67, 29.49], [0.0, 1.27, 44.42], [-4.47, 7.37, 43.52], [-7.53, 2.11, 43.52], [-1.45, 2.1, 43.53], [1.54, 5.57, 42.16], [-1.53, 0.37, 42.17], [-0.02, 3.04, 42.16], [-1.49, 2.1, 40.85], [-4.47, 7.33, 40.85], [-7.51, 2.14, 40.85], [1.49, 3.86, 39.57], [-0.0, 1.27, 39.57], [-1.5, 0.45, 38.28], [1.45, 5.56, 38.29], [0.03, 2.97, 38.29], [-4.52, 7.29, 36.95], [-1.5, 2.17, 36.95], [-7.44, 2.11, 36.95], [1.45, 5.56, 35.62], [0.03, 2.97, 35.62], [-1.5, 0.45, 35.62], [-0.01, 1.27, 34.31], [1.47, 3.86, 34.36], [-4.47, 7.33, 33.08], [-7.52, 2.15, 33.07], [-1.48, 2.11, 33.08], [1.55, 5.58, 31.74], [-1.51, 0.37, 31.76], [-0.02, 3.05, 31.71], [-1.44, 2.09, 30.38], [-4.47, 7.33, 30.43], [-7.55, 2.11, 30.37], [-0.01, 1.21, 29.39]], "largest_force_eV_per_A": 0.046}, "notes_on_the_results": {"warnings": ["The slab of BaAgP carries a field, by which its levels are put 0.22 eV lower at the interface than in its middle. The values are less sure for that.", "Alone, the slab of BaAgP has states deep in its gap, as a face that isn't fully reconstructed does. Its bare levels, the dipole and the work may therefore be far from a real surface's, and so may the line-up where the crystals hardly bond.", "The joined cell has rearranged, moving an atom of Ag in BaAgP by 1.3 Å, and another search could end elsewhere."]}, "run_times": ["structure search with the learned potential PET-MAD and D3 (159 atoms): 335 s on 16 vCPUs (AMD EPYC).", "r²SCAN+rVV10 potentials and edges of a bulk crystal in our DFT code (6 atoms): 8 s on 16 vCPUs (AMD EPYC).", "HSE06 band edges of a bulk crystal in our DFT code (6 atoms): 8 s on 16 vCPUs (AMD EPYC).", "r²SCAN+rVV10 relaxation of a slab in our DFT code, 3 runs (60 to 159 atoms): 287 to 2,857 s each on 16 vCPUs (AMD EPYC, Intel Xeon).", "r²SCAN+rVV10 single point of a slab in our DFT code, 3 runs (60 to 159 atoms): 380 to 5,543 s each on 16 vCPUs (Intel Xeon)."]}